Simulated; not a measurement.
{"material": "Pm-3m LaPd₃(100) on Pnma SrZrO₃(010)", "family": "metals on semiconductors and insulators", "design": {"substrate": "SrZrO3", "film": "LaPd3", "fit": 1}, "method": "One abrupt interface between two stoichiometric slabs in vacuum, at 0 K, with the film strained to the substrate. Indices are on the axes of each space group's standard setting. Each crystal was relaxed beforehand in r²SCAN+rVV10 in VASP. The learned potential PET-MAD ranked its faces and endings, and with D3 chose the arrangement, and but for magnetic metals and some other magnets set the film's thinning and inner displacements and each slab's far face, which DFT holds as they are. r²SCAN+rVV10 in our DFT code (PAW, 480 eV, dipole correction) relaxed up to 6 Å on each side of the interface, and the same atoms of each slab alone, for up to three pairs of endings. The values are those of the pair with the highest work of separation less the cost of its two cuts, which is the potential's less what the bare slabs gain in DFT. Band edges are those of the unstrained bulk crystals in HSE06, plus any spin–orbit shift from r²SCAN in VASP, lined up by the atoms' potentials in each slab's middle, and followed to the interface along any field there.", "check_against_measurements": {"summary": "The barriers were compared with published measurements on 249 pairs, whatever face was measured and with a pair's two barriers related by its measured gap, and were 0.45 eV off for electrons and 0.53 for holes (root mean square), with the largest misses on wide gaps. Their differences between two substrates under one metal beat predicting none, though for electrons only narrowly without the gaps of over 5 eV, but those between two metals on one substrate didn't: they were 0.44 eV off against 0.38, though 70% of those measured at 0.2 eV or more had the right sign. The works were compared with those of 62 pairs, mostly from liquid drops on ceramics or glass and then raised by 28% (the median by which the solid metals' calculated surface energies exceed their liquids' measured surface tensions), and were 0.76 J/m² too high on average, most of all on nitrides, SiC and diamond, and their differences were worse than predicting none (1.04 against 0.54 J/m²). The dipole is unchecked. Where two metals' barriers were calculated to differ by 0.65 eV or more, the measured difference was typically a third of that, so a ranking of metals is the calculation's, and may not hold in real contacts. The 25 electron barriers that were calculated at 0.6 eV or less, with 1.5 eV or more for holes, were 0.5 eV too low on average. About a fifth of the library was added after this comparison: most of its magnets, ordered alloys and semimetals, every crystal of over 24 atoms, and those with Pr, Nd or a noble gas. Eleven electron barriers with those metals, seven of them Cr's, were then 0.77 eV off, or 0.43 without Cr on BN, which was 2.2 eV too low. Three more were stopped unfinished.", "properties": {"electron barrier": {"bar": "missed, with an error in a change of substrate of 0.63 eV, against a bar of 0.40 and 1.31 for predicting no change", "least_change_taken_as_resolved": "0.65 eV"}, "hole barrier": {"bar": "missed, with an error in a change of substrate of 0.80 eV, against a bar of 0.40 and 1.71 for predicting no change", "least_change_taken_as_resolved": "0.8 eV"}}, "failed": {"a barrier's change between two metals on one substrate": "an error of 0.44 eV, against a bar of 0.40 and 0.38 for predicting no change", "work of separation": "an error in a change of 1.04 J/m², against a bar of 0.45 and 0.54 for predicting no change"}}, "known_limit": "Against measurements of liquid metals on crystals with a gap, this method's works of separation did worse than predicting no change. They are those of ideal, clean faces, and can be many times the measured ones, above all on diamond, SiC and nitrides.", "warnings": ["Nothing tests how far the two crystals would react in time, or whether this interface could be grown. Other faces, endings or oxygen contents can give very different values."], "caution": "Some of these results are doubtful; see the notes after them.", "substrate": {"formula": "SrZrO3", "space_group": "Pnma", "lattice_lengths_A": [5.826, 8.203, 5.782], "face": "(010)", "cells_in_the_ending": 1, "outer_planes_before_relaxing": "O₂, Zr₂ at 0.3 Å, O₂ at 0.6 Å, Sr₂O₂ at 2.4 Å", "on_the_relaxed_bare_face": "each element's outermost atom lies at a depth of 0.0 Å for O, 0.3 Å for Zr and 2.1 Å for Sr", "hse06_gap_eV": 5.3, "r2scan_rvv10_gap_without_spin_orbit_coupling_eV": 4.28, "spin_orbit_coupling_included": true, "bare_ionisation_energy_eV": 6.74, "bare_electron_affinity_eV": 1.43}, "film": {"formula": "LaPd3", "space_group": "Pm-3m", "lattice_lengths_A": [4.184, 4.184, 4.184], "face": "(100)", "cells_in_the_ending": 1, "outer_planes_before_relaxing": "LaPd, Pd₂ at 2.1 Å", "on_the_relaxed_bare_face": "each element's outermost atom lies at a depth of 0.0 Å for La and 0.4 Å for Pd", "note": "The lattice lengths are the unstrained crystal's, and the bare levels the strained film's.", "bare_work_function_eV": 3.03}, "fit": "2 cells of LaPd₃(100) on 1 of SrZrO₃(010), with [01-1] along [001], in 33.7 Å² and 74 atoms; the film is strained by −1.5% and −2.3% in the plane and +1.9% along its normal", "values": {"electron_barrier_eV": 0.89, "hole_barrier_eV": 4.41, "work_of_separation_J_per_m2": 2.24, "shortest_distance_across_A": 2.54, "interface_dipole_eV": 0.71}, "standard_errors": {}, "definitions": {"electron_barrier_eV": "The substrate's conduction edge less the Fermi level.", "hole_barrier_eV": "The Fermi level less the substrate's valence edge.", "work_of_separation_J_per_m2": "The energy to part the interface into two relaxed slabs, with the film still strained.", "shortest_distance_across_A": "The shortest distance between an atom of the substrate and one of the film.", "interface_dipole_eV": "How far joining raises the film's levels against the substrate's, from where a common vacuum level puts them."}, "search": ["the learned potential PET-MAD, with D3's dispersion, relaxed 32 placings of 4 pairs of endings, and has a work of separation of 2.49 J/m² for this one", "SrZrO₃ ends, before relaxing and in one cell of its face, in O₂, Zr₂ at 0.3 Å, O₂ at 0.6 Å, Sr₂O₂ at 2.4 Å", "LaPd₃ ends, before relaxing and in one cell of its face, in LaPd, Pd₂ at 2.1 Å"], "other_endings": ["in the same DFT with SrZrO₃ ending in Sr₂O₂, O₂ at 1.7 Å, Zr₂ at 2.1 Å, O₂ at 2.4 Å, which ranks 0.56 J/m² behind: electron barrier 0.79 eV, hole barrier 4.51 eV, dipole +2.27 eV and work of separation 1.69 J/m², with a bare ionisation energy of 5.28 eV for SrZrO₃ and La–O nearest across (its joined cell's furthest atom, of Pd, moved 0.27 Å)", "in the same DFT with LaPd₃ ending in Pd₂, LaPd at 2.1 Å, which ranks 0.61 J/m² behind: electron barrier 2.83 eV, hole barrier 2.48 eV, dipole +0.63 eV and work of separation 1.61 J/m², with a bare work function of 4.89 eV for LaPd₃ and Pd–O nearest across (its joined cell's furthest atom, of O, moved 0.26 Å)"], "bonding": "shortest distance across 2.54 Å (La–O, the film's atom first); contacts within 1.17 times their covalent radii and 0.7 Å of both atoms' shortest: La–O 14.8 per nm² at 2.54–3.19 Å, Pd–Zr 5.9 per nm² at 2.82 Å", "structure": {"cell_A": [[5.782, 0.0, 0.0], [0.0, 5.826, 0.0], [0.0, 0.0, 44.8]], "symbols": "Sr Sr O O O O Zr Zr O O Sr Sr O O O O Zr Zr O O Sr Sr O O O O Zr Zr O O Sr Sr O O O O Zr Zr O O Sr Sr O O O O Zr Zr O O Pd Pd La Pd Pd Pd La Pd Pd Pd La Pd Pd Pd La Pd Pd Pd La Pd Pd Pd La Pd", "substrate_atoms": 50, "positions_from_the_learned_potential_A": [[3.01, 0.24, 6.84], [5.67, 3.15, 6.84], [3.27, 2.74, 6.69], [5.4, 5.65, 6.69], [1.16, 1.74, 8.44], [1.73, 4.65, 8.44], [0.01, 0.02, 8.69], [2.88, 2.93, 8.69], [4.62, 4.08, 8.99], [4.06, 1.17, 8.99], [2.91, 5.64, 10.8], [5.76, 2.73, 10.8], [2.48, 3.03, 10.79], [0.41, 0.12, 10.79], [4.12, 1.24, 12.51], [4.55, 4.15, 12.51], [2.89, 2.91, 12.83], [0.0, 0.0, 12.83], [1.66, 4.59, 13.14], [1.23, 1.67, 13.14], [2.86, 0.18, 14.88], [0.04, 3.09, 14.88], [3.31, 2.81, 14.88], [5.36, 5.72, 14.88], [1.23, 1.67, 16.61], [1.66, 4.59, 16.61], [0.0, 0.0, 16.93], [2.89, 2.91, 16.93], [4.55, 4.15, 17.24], [4.12, 1.24, 17.24], [2.93, 5.65, 18.98], [5.75, 2.74, 18.98], [2.47, 3.02, 18.98], [0.42, 0.11, 18.98], [4.11, 1.23, 20.75], [4.56, 4.14, 20.75], [2.88, 2.91, 21.01], [0.01, 5.82, 21.01], [1.67, 4.59, 21.33], [1.22, 1.68, 21.33], [2.89, 0.18, 23.06], [5.78, 3.09, 23.06], [3.25, 2.8, 23.08], [5.43, 5.71, 23.08], [1.16, 1.74, 24.93], [1.74, 4.66, 24.94], [5.77, 0.03, 25.13], [2.9, 2.94, 25.13], [4.67, 4.03, 25.27], [4.01, 1.13, 25.27], [4.33, 4.37, 38.11], [1.44, 4.37, 38.11], [2.89, 5.82, 36.13], [2.89, 2.91, 36.04], [4.33, 4.37, 33.94], [1.44, 4.36, 33.94], [2.89, 5.82, 31.84], [2.89, 2.91, 31.84], [4.33, 4.37, 29.7], [1.44, 4.35, 29.74], [2.93, 5.82, 27.27], [2.84, 2.91, 27.91], [1.44, 1.46, 38.11], [4.33, 1.45, 38.11], [5.78, 2.91, 36.13], [5.78, 5.82, 36.04], [1.44, 1.45, 33.94], [4.33, 1.45, 33.94], [5.77, 2.9, 31.84], [5.77, 5.82, 31.84], [1.45, 1.44, 29.74], [4.34, 1.45, 29.7], [5.74, 2.91, 27.28], [0.05, 5.82, 27.91]], "relaxed_positions_A": [[3.01, 0.24, 6.84], [5.67, 3.15, 6.84], [3.27, 2.74, 6.69], [5.4, 5.65, 6.69], [1.16, 1.74, 8.44], [1.73, 4.65, 8.44], [0.01, 0.02, 8.69], [2.88, 2.93, 8.69], [4.62, 4.08, 8.99], [4.06, 1.17, 8.99], [2.91, 5.64, 10.8], [5.76, 2.73, 10.8], [2.48, 3.03, 10.79], [0.41, 0.12, 10.79], [4.12, 1.24, 12.51], [4.55, 4.15, 12.51], [2.89, 2.91, 12.83], [0.0, 0.0, 12.83], [1.66, 4.59, 13.14], [1.23, 1.67, 13.14], [2.86, 0.18, 14.88], [0.04, 3.09, 14.88], [3.31, 2.81, 14.88], [5.36, 5.72, 14.88], [1.23, 1.67, 16.61], [1.66, 4.59, 16.61], [0.0, 0.0, 16.93], [2.89, 2.91, 16.93], [4.55, 4.15, 17.24], [4.12, 1.24, 17.24], [2.93, 5.65, 18.98], [5.75, 2.74, 18.98], [2.47, 3.02, 18.98], [0.42, 0.11, 18.98], [4.12, 1.23, 20.73], [4.56, 4.15, 20.73], [2.88, 2.91, 21.02], [0.01, 5.82, 21.02], [1.67, 4.6, 21.33], [1.22, 1.68, 21.33], [2.89, 0.18, 23.07], [5.79, 3.09, 23.07], [3.27, 2.8, 23.07], [5.4, 5.71, 23.07], [1.16, 1.75, 24.93], [1.74, 4.66, 24.94], [5.77, 0.03, 25.13], [2.9, 2.94, 25.13], [4.67, 4.04, 25.27], [4.01, 1.13, 25.27], [4.33, 4.36, 38.15], [1.44, 4.36, 38.15], [2.89, 5.82, 36.17], [2.89, 2.91, 36.08], [4.33, 4.36, 33.98], [1.44, 4.36, 33.98], [2.89, 5.82, 31.87], [2.89, 2.9, 31.88], [4.33, 4.37, 29.75], [1.44, 4.36, 29.77], [2.93, 5.82, 27.28], [2.85, 2.91, 27.95], [1.44, 1.45, 38.15], [4.33, 1.45, 38.15], [5.78, 2.9, 36.17], [5.78, 5.82, 36.08], [1.44, 1.45, 33.98], [4.33, 1.45, 33.98], [5.78, 2.9, 31.87], [5.78, 5.82, 31.88], [1.45, 1.45, 29.77], [4.34, 1.45, 29.75], [5.74, 2.91, 27.28], [0.04, 5.82, 27.95]], "largest_force_eV_per_A": 0.02}, "notes_on_the_results": {"warnings": ["The slab of SrZrO₃ carries a field, by which its levels are put 0.16 eV lower at the interface than in its middle. The values are less sure for that."]}, "run_times": ["structure search with the learned potential PET-MAD and D3 (74 atoms): 266 s on 16 vCPUs (AMD EPYC).", "r²SCAN+rVV10 potentials and edges of a bulk crystal in our DFT code (20 atoms): 7 s on 16 vCPUs (AMD EPYC).", "HSE06 band edges of a bulk crystal in our DFT code (20 atoms): 8 s on 60 vCPUs (AMD EPYC).", "r²SCAN+rVV10 relaxation of a slab in our DFT code (74 atoms): 805 s on 16 vCPUs (Intel Xeon).", "r²SCAN+rVV10 single point of a slab in our DFT code (74 atoms): 540 s on 16 vCPUs (AMD EPYC).", "r²SCAN+rVV10 relaxation of a slab in our DFT code, 6 runs (24 to 74 atoms): 40 to 546 s each on 16 vCPUs (Intel Xeon).", "r²SCAN+rVV10 single point of a slab in our DFT code, 6 runs (24 to 74 atoms): 32 to 271 s each on 16 vCPUs (AMD EPYC, Intel Xeon)."]}